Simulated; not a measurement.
{"formula": "Ca4Au5Sn3", "space_group": "Cm", "property": "Bader charges", "method": {"name": "r²SCAN, with Bader's analysis of the density", "program": "our DFT code", "known_error": "In our tests on over 100 crystals, our DFT code's and VASP's mean charges of an element differed by 0.01 e in the median, and by about 0.3 e at most, in perchlorates, where our DFT code's match a calculation with all the electrons."}, "notes": ["Sites are numbered by element in the order of the structure's list, and are given only where an element's atoms differ by 0.05 e or more.", "A Bader charge is not an oxidation state: in a salt it's usually smaller, and in an alloy it also counts how the atoms share the space.", "Our own script averages the atoms' charges, and gives any maximum of the density on a bond between two like atoms of a non-metal or metalloid to those atoms.", "Electrons between the atoms, as in an electride, count as an atom's unless the density has a maximum there.", "The values leave out spin–orbit coupling."], "structure": {"cell": {"a": 11.183, "b": 4.696, "c": 10.896, "beta": 95.71}, "sites": [["Ca", "2a", 0, 0, 0], ["Ca", "2a", 0.2018, 0, 0.2724], ["Ca", "2a", 0.4969, 0, 0.493], ["Ca", "2a", 0.7041, 0, 0.8017], ["Au", "2a", 0.006, 0, 0.7061], ["Au", "2a", 0.29, 0, 0.9916], ["Au", "2a", 0.4952, 0, 0.2046], ["Au", "2a", 0.7035, 0, 0.0865], ["Au", "2a", 0.7849, 0, 0.4845], ["Sn", "2a", 0.2088, 0, 0.5817], ["Sn", "2a", 0.409, 0, 0.7816], ["Sn", "2a", 0.9055, 0, 0.2795]], "relaxed_in": "r²SCAN", "starting_structure": "a guess, made by putting other elements into another crystal's structure, and relaxing or resizing it with learned potentials"}, "values": {"mean_charges_e": {"Ca": 1.44, "Au": -1.04, "Sn": -0.18}, "charges_of_unlike_sites_e": {"Au1": -1.15, "Au2": -0.91, "Au3": -1.05, "Au4": -0.95, "Au5": -1.13, "Sn1": -0.18, "Sn2": -0.23, "Sn3": -0.15}, "mean_basin_volumes_Å3": {"Ca": 14.2, "Au": 29.1, "Sn": 27.4}}, "ground_state": {"method": "r²SCAN", "program": "our DFT code", "energy_above_hull_meV_per_atom": 9, "magnetic_order": "none"}, "run_times": {"this_property": ["Our DFT code, r²SCAN single point with Bader charges (12 atoms, 384 k-points): 31 s on 16 vCPUs (Intel Xeon)."]}}